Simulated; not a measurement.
{"series": "Competing phases: perovskite ATiO₃, stress-free", "what_changes": "A", "about": "These values are gathered from the members' own records, and the series may have further members that aren't given here. A pair of members is compared in the methods that have both. The methods disagree on it if two put it in opposite orders, each by more than any stated margin, and it's otherwise too close to tell if one is within that margin. Signs are counted likewise. A percentage is null where the mean size is within the margin. Agreement between methods doesn't show that they're right.", "quantities": [{"quantity": "the ilmenite-type phase's energy over the perovskite one's, in meV per formula unit", "methods_and_checks": ["DFT in VASP at 0 K, in small ordered cells, from structures that the learned potential PET-MAD proposed. Each functional has its own relaxations, but for HSE06, which is on the r²SCAN+rVV10 structures. For such cells it has no check against measurements."], "members": [{"member": "Ba", "r²SCAN+rVV10": 777.3, "PBEsol": 679.5, "LDA": 748.2, "HSE06": 615.4}, {"member": "Ca", "r²SCAN+rVV10": 295.0, "PBEsol": 233.5, "LDA": 296.5, "HSE06": 175.0}, {"member": "Cd", "r²SCAN+rVV10": -80.5, "PBEsol": -141.2, "LDA": -114.8, "HSE06": -196.4}, {"member": "Pb", "note": "It has no value, as its own record explains."}, {"member": "Sr", "r²SCAN+rVV10": 705.5, "PBEsol": 590.3, "LDA": 670.6, "HSE06": 553.9}], "agreement": {"margin": 1.5, "all methods": {"on_each_member's_sign": {"agree": 4, "disagree": 0}, "on_each_pair's_order": {"agree": 6, "disagree": 0}}, "PBEsol against r²SCAN+rVV10": {"on_each_member's_sign": {"agree": 4, "disagree": 0}, "on_each_pair's_order": {"agree": 6, "disagree": 0}, "mean_difference": -83.8, "mean_absolute_difference_as_percent_of_the_mean_size": 18.0, "mean_absolute_difference_in_changes_between_members_as_percent_of_their_mean_size": 6.7}, "LDA against r²SCAN+rVV10": {"on_each_member's_sign": {"agree": 4, "disagree": 0}, "on_each_pair's_order": {"agree": 6, "disagree": 0}, "mean_difference": -24.2, "mean_absolute_difference_as_percent_of_the_mean_size": 5.4, "mean_absolute_difference_in_changes_between_members_as_percent_of_their_mean_size": 3.8}, "HSE06 against r²SCAN+rVV10": {"on_each_member's_sign": {"agree": 4, "disagree": 0}, "on_each_pair's_order": {"agree": 6, "disagree": 0}, "mean_difference": -137.0, "mean_absolute_difference_as_percent_of_the_mean_size": 29.6, "mean_absolute_difference_in_changes_between_members_as_percent_of_their_mean_size": 5.7}}}, {"quantity": "the 4H hexagonal phase's energy over the perovskite one's, in meV per formula unit", "methods_and_checks": ["DFT in VASP at 0 K, in small ordered cells, from structures that the learned potential PET-MAD proposed. Each functional has its own relaxations, but for HSE06, which is on the r²SCAN+rVV10 structures. For such cells it has no check against measurements."], "members": [{"member": "Ba", "r²SCAN+rVV10": 182.6, "PBEsol": 191.4, "LDA": 245.5, "HSE06": 112.7}, {"member": "Ca", "r²SCAN+rVV10": 497.8, "PBEsol": 413.4, "LDA": 505.4, "HSE06": 373.3}, {"member": "Cd", "r²SCAN+rVV10": 315.4, "PBEsol": 221.5, "LDA": 278.2, "HSE06": 176.8}, {"member": "Pb", "note": "The functionals end in different forms of the perovskite cell, whose framework's bonds number 24 in r²SCAN+rVV10, 20 in PBEsol and 24 in the LDA. The 4H hexagonal cell ends in another form in PBEsol than in r²SCAN+rVV10 and the LDA, so their values are for different structures, in which some distances differ by about 0.7 Å or more, even at one volume. The functionals end in different forms of the 4H hexagonal cell, whose framework's bonds number 22 in r²SCAN+rVV10, 20 in PBEsol and 22 in the LDA.", "r²SCAN+rVV10": 328.8, "PBEsol": 261.1, "LDA": 340.0, "HSE06": 234.1}, {"member": "Sr", "r²SCAN+rVV10": 463.6, "PBEsol": 413.5, "LDA": 491.7, "HSE06": 389.4}], "agreement": {"margin": 1.5, "all methods": {"on_each_member's_sign": {"agree": 5, "disagree": 0}, "on_each_pair's_order": {"agree": 9, "disagree": 1}}, "PBEsol against r²SCAN+rVV10": {"on_each_member's_sign": {"agree": 5, "disagree": 0}, "on_each_pair's_order": {"agree": 9, "disagree": 0, "too_close_to_tell": 1}, "mean_difference": -57.5, "mean_absolute_difference_as_percent_of_the_mean_size": 17.1, "mean_absolute_difference_in_changes_between_members_as_percent_of_their_mean_size": 30.8}, "LDA against r²SCAN+rVV10": {"on_each_member's_sign": {"agree": 5, "disagree": 0}, "on_each_pair's_order": {"agree": 10, "disagree": 0}, "mean_difference": 14.5, "mean_absolute_difference_as_percent_of_the_mean_size": 8.2, "mean_absolute_difference_in_changes_between_members_as_percent_of_their_mean_size": 28.3}, "HSE06 against r²SCAN+rVV10": {"on_each_member's_sign": {"agree": 5, "disagree": 0}, "on_each_pair's_order": {"agree": 9, "disagree": 1}, "mean_difference": -100.0, "mean_absolute_difference_as_percent_of_the_mean_size": 28.1, "mean_absolute_difference_in_changes_between_members_as_percent_of_their_mean_size": 24.1}}}, {"quantity": "the defect-pyrochlore phase's energy over the perovskite one's, in meV per formula unit", "methods_and_checks": ["DFT in VASP at 0 K, in small ordered cells, from structures that the learned potential PET-MAD proposed. Each functional has its own relaxations, but for HSE06, which is on the r²SCAN+rVV10 structures. For such cells it has no check against measurements."], "members": [{"member": "Ba", "note": "From some starts the learned potential relaxed the defect-pyrochlore cell into another structure, which it put about 1003 meV per formula unit lower, so that cell is probably only metastable.", "r²SCAN+rVV10": 1857.4, "PBEsol": 1739.5, "LDA": 1794.6, "HSE06": 1707.7}, {"member": "Ca", "r²SCAN+rVV10": 1991.7, "PBEsol": 1855.2, "LDA": 1947.1, "HSE06": 1838.2}, {"member": "Cd", "note": "From some starts the learned potential relaxed the defect-pyrochlore cell into another structure, which it put about 1082 meV per formula unit lower, so that cell is probably only metastable.", "r²SCAN+rVV10": 1569.1, "PBEsol": 1447.8, "LDA": 1558.7, "HSE06": 1454.6}, {"member": "Pb", "note": "The functionals end in different forms of the perovskite cell, whose framework's bonds number 24 in r²SCAN+rVV10, 20 in PBEsol and 24 in the LDA.", "r²SCAN+rVV10": 521.7, "PBEsol": 442.9, "LDA": 521.0, "HSE06": 325.4}, {"member": "Sr", "r²SCAN+rVV10": 2058.0, "PBEsol": 1903.7, "LDA": 1986.9, "HSE06": 1896.7}], "agreement": {"margin": 1.5, "all methods": {"on_each_member's_sign": {"agree": 5, "disagree": 0}, "on_each_pair's_order": {"agree": 10, "disagree": 0}}, "PBEsol against r²SCAN+rVV10": {"on_each_member's_sign": {"agree": 5, "disagree": 0}, "on_each_pair's_order": {"agree": 10, "disagree": 0}, "mean_difference": -122.0, "mean_absolute_difference_as_percent_of_the_mean_size": 7.6, "mean_absolute_difference_in_changes_between_members_as_percent_of_their_mean_size": 4.9}, "LDA against r²SCAN+rVV10": {"on_each_member's_sign": {"agree": 5, "disagree": 0}, "on_each_pair's_order": {"agree": 10, "disagree": 0}, "mean_difference": -37.9, "mean_absolute_difference_as_percent_of_the_mean_size": 2.4, "mean_absolute_difference_in_changes_between_members_as_percent_of_their_mean_size": 5.5}, "HSE06 against r²SCAN+rVV10": {"on_each_member's_sign": {"agree": 5, "disagree": 0}, "on_each_pair's_order": {"agree": 10, "disagree": 0}, "mean_difference": -155.0, "mean_absolute_difference_as_percent_of_the_mean_size": 9.7, "mean_absolute_difference_in_changes_between_members_as_percent_of_their_mean_size": 5.0}}}]}